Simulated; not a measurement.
{"material": "P-6m2 NbN(10-10) on P-3m1 La₂O₂Se(01-11)", "family": "metals on semiconductors and insulators", "design": {"substrate": "La2O2Se", "film": "NbN P-6m2", "fit": 1}, "method": "One abrupt interface between two stoichiometric slabs in vacuum, at 0 K, with the film strained to the substrate. Indices are on the axes of each space group's standard setting. Each crystal was relaxed beforehand in r²SCAN+rVV10 in VASP. The learned potential PET-MAD ranked its faces and endings, and with D3 chose the arrangement, and but for magnetic metals and some other magnets set the film's thinning and inner displacements and each slab's far face, which DFT holds as they are. r²SCAN+rVV10 in our DFT code (PAW, 480 eV, dipole correction) relaxed up to 6 Å on each side of the interface, and the same atoms of each slab alone, for up to three pairs of endings. The values are those of the pair with the highest work of separation less the cost of its two cuts, which is the potential's less what the bare slabs gain in DFT. Band edges are those of the unstrained bulk crystals in HSE06, plus any spin–orbit shift from r²SCAN in VASP, lined up by the atoms' potentials in each slab's middle, and followed to the interface along any field there.", "check_against_measurements": {"summary": "The barriers were compared with published measurements on 249 pairs, whatever face was measured and with a pair's two barriers related by its measured gap, and were 0.45 eV off for electrons and 0.53 for holes (root mean square), with the largest misses on wide gaps. Their differences between two substrates under one metal beat predicting none, though for electrons only narrowly without the gaps of over 5 eV, but those between two metals on one substrate didn't: they were 0.44 eV off against 0.38, though 70% of those measured at 0.2 eV or more had the right sign. The works were compared with those of 62 pairs, mostly from liquid drops on ceramics or glass and then raised by 28% (the median by which the solid metals' calculated surface energies exceed their liquids' measured surface tensions), and were 0.76 J/m² too high on average, most of all on nitrides, SiC and diamond, and their differences were worse than predicting none (1.04 against 0.54 J/m²). The dipole is unchecked. Where two metals' barriers were calculated to differ by 0.65 eV or more, the measured difference was typically a third of that, so a ranking of metals is the calculation's, and may not hold in real contacts. The 25 electron barriers that were calculated at 0.6 eV or less, with 1.5 eV or more for holes, were 0.5 eV too low on average. About a fifth of the library was added after this comparison: most of its magnets, ordered alloys and semimetals, every crystal of over 24 atoms, and those with Pr, Nd or a noble gas. Eleven electron barriers with those metals, seven of them Cr's, were then 0.77 eV off, or 0.43 without Cr on BN, which was 2.2 eV too low. Three more were stopped unfinished.", "properties": {"electron barrier": {"bar": "missed, with an error in a change of substrate of 0.63 eV, against a bar of 0.40 and 1.31 for predicting no change", "least_change_taken_as_resolved": "0.65 eV"}, "hole barrier": {"bar": "missed, with an error in a change of substrate of 0.80 eV, against a bar of 0.40 and 1.71 for predicting no change", "least_change_taken_as_resolved": "0.8 eV"}}, "failed": {"a barrier's change between two metals on one substrate": "an error of 0.44 eV, against a bar of 0.40 and 0.38 for predicting no change", "work of separation": "an error in a change of 1.04 J/m², against a bar of 0.45 and 0.54 for predicting no change"}}, "warnings": ["Nothing tests how far the two crystals would react in time, or whether this interface could be grown. Other faces, endings or oxygen contents can give very different values."], "caution": "Some of these results are doubtful; see the notes after them.", "substrate": {"formula": "La2O2Se", "space_group": "P-3m1", "lattice_lengths_A": [4.074, 4.074, 7.153], "face": "(01-11)", "cells_in_the_ending": 1, "outer_planes_before_relaxing": "O, La₂Se at 0.9 Å, O at 1.8 Å", "on_the_relaxed_bare_face": "each element's outermost atom lies at a depth of 0.0 Å for O, 0.5 Å for Se and 0.5 Å for La", "hse06_gap_eV": 3.26, "r2scan_rvv10_gap_without_spin_orbit_coupling_eV": 2.71, "spin_orbit_coupling_included": true, "bare_ionisation_energy_eV": 5.08, "bare_electron_affinity_eV": 1.82}, "film": {"formula": "NbN", "space_group": "P-6m2", "lattice_lengths_A": [2.948, 2.948, 2.873], "face": "(10-10)", "cells_in_the_ending": 1, "outer_planes_before_relaxing": "N, Nb at 0.9 Å, N at 2.6 Å", "on_the_relaxed_bare_face": "each element's outermost atom lies at a depth of 0.0 Å for N and 0.6 Å for Nb", "note": "The lattice lengths are the unstrained crystal's, and the bare levels the strained film's.", "bare_work_function_eV": 5.63}, "fit": "8 cells of NbN(10-10) on 2 of La₂O₂Se(01-11), with [1-213] along [2-1-10], in 65.0 Å² and 140 atoms; the film is strained by −0.4% and −3.7% in the plane and +1.2% along its normal", "values": {"electron_barrier_eV": 1.68, "hole_barrier_eV": 1.58, "work_of_separation_J_per_m2": 0.74, "shortest_distance_across_A": 1.92, "interface_dipole_eV": 2.13}, "standard_errors": {}, "definitions": {"electron_barrier_eV": "The substrate's conduction edge less the Fermi level.", "hole_barrier_eV": "The Fermi level less the substrate's valence edge.", "work_of_separation_J_per_m2": "The energy to part the interface into two relaxed slabs, with the film still strained.", "shortest_distance_across_A": "The shortest distance between an atom of the substrate and one of the film.", "interface_dipole_eV": "How far joining raises the film's levels against the substrate's, from where a common vacuum level puts them."}, "search": ["the learned potential PET-MAD, with D3's dispersion, relaxed 32 placings, and has a work of separation of 0.90 J/m² for this one", "La₂O₂Se ends, before relaxing and in one cell of its face, in O, La₂Se at 0.9 Å, O at 1.8 Å", "NbN ends, before relaxing and in one cell of its face, in N, Nb at 0.9 Å, N at 2.6 Å"], "other_endings": [], "bonding": "shortest distance across 1.92 Å (Nb–O, the film's atom first); contacts within 1.17 times their covalent radii and 0.7 Å of both atoms' shortest: Nb–O 1.5 per nm² at 1.92 Å, N–La 3.1 per nm² at 3.08–3.18 Å, Nb–La 1.5 per nm² at 4.10 Å", "structure": {"cell_A": [[4.074, 0.0, 0.0], [0.0, 15.951, 0.0], [0.0, 0.0, 44.8]], "symbols": "O La Se La O O La Se La O O La Se La O O La Se La O O La Se La O O La Se La O O La Se La O O La Se La O O La Se La O O La Se La O O La Se La O O La Se La O Nb N Nb N Nb N Nb N Nb N Nb N Nb N Nb N Nb N Nb N Nb N Nb N Nb N Nb N Nb N Nb N Nb N Nb N Nb N Nb N Nb N Nb N Nb N Nb N Nb N Nb N Nb N Nb N Nb N Nb N Nb N Nb N Nb N Nb N Nb N Nb N Nb N Nb N Nb N Nb N", "substrate_atoms": 60, "positions_from_the_learned_potential_A": [[4.07, 3.3, 7.23], [2.03, 2.24, 7.75], [2.03, 7.75, 7.71], [4.07, 5.4, 8.14], [2.04, 4.38, 8.91], [2.04, 1.72, 10.1], [4.07, 0.64, 10.85], [4.07, 6.25, 11.04], [2.04, 3.86, 11.21], [0.0, 2.79, 11.93], [4.07, 0.16, 13.26], [0.0, 7.05, 14.04], [2.04, 4.68, 14.18], [4.07, 2.31, 14.32], [2.04, 1.23, 15.1], [4.07, 6.58, 16.42], [2.04, 5.49, 17.2], [0.0, 3.12, 17.34], [2.04, 0.75, 17.49], [2.04, 7.64, 18.26], [2.04, 5.04, 19.56], [0.0, 3.95, 20.34], [2.04, 1.62, 20.51], [2.04, 7.24, 20.61], [0.01, 6.12, 21.37], [0.02, 3.53, 22.72], [2.05, 2.36, 23.48], [4.07, 0.14, 23.56], [0.02, 5.78, 23.65], [2.07, 4.64, 24.37], [2.03, 11.28, 7.23], [4.07, 10.21, 7.75], [4.07, 15.73, 7.71], [2.03, 13.38, 8.14], [4.07, 12.36, 8.91], [4.07, 9.69, 10.1], [2.03, 8.61, 10.85], [2.03, 14.23, 11.04], [4.07, 11.84, 11.21], [2.04, 10.76, 11.93], [2.04, 8.14, 13.26], [2.04, 15.03, 14.04], [0.0, 12.66, 14.18], [2.04, 10.29, 14.32], [0.0, 9.2, 15.1], [2.04, 14.55, 16.42], [0.0, 13.47, 17.2], [2.04, 11.1, 17.34], [4.07, 8.73, 17.49], [0.0, 15.62, 18.26], [4.07, 12.99, 19.56], [2.03, 11.91, 20.39], [4.07, 9.55, 20.49], [4.07, 15.13, 20.65], [2.04, 14.1, 21.37], [2.03, 11.29, 22.65], [4.06, 10.48, 23.52], [2.05, 8.01, 23.57], [2.02, 13.69, 23.77], [4.06, 12.74, 23.66], [0.06, 2.62, 37.57], [0.06, 4.61, 36.68], [3.12, 3.61, 34.99], [3.12, 5.61, 34.11], [0.06, 2.61, 32.4], [0.06, 4.61, 31.53], [3.11, 3.63, 29.8], [3.18, 5.63, 29.02], [2.08, 4.61, 26.29], [0.05, 4.63, 26.37], [0.06, 6.61, 37.57], [0.06, 8.6, 36.68], [3.12, 7.6, 34.99], [3.12, 9.59, 34.11], [0.06, 6.6, 32.4], [0.06, 8.59, 31.53], [3.13, 7.58, 29.82], [3.11, 9.58, 28.94], [2.08, 8.58, 27.15], [0.05, 8.56, 26.52], [2.1, 4.61, 37.57], [2.1, 6.6, 36.68], [1.08, 5.61, 34.99], [1.08, 7.6, 34.11], [2.1, 4.61, 32.4], [2.1, 6.6, 31.53], [1.1, 5.59, 29.81], [1.09, 7.59, 28.95], [0.03, 6.57, 27.29], [2.08, 6.59, 26.55], [0.06, 10.59, 37.57], [0.06, 12.58, 36.68], [3.12, 11.59, 34.99], [3.12, 13.58, 34.11], [0.06, 10.59, 32.4], [0.06, 12.58, 31.53], [3.12, 11.58, 29.81], [3.13, 13.58, 28.95], [2.1, 12.56, 27.23], [0.07, 12.57, 26.55], [2.1, 8.6, 37.57], [2.1, 10.59, 36.68], [1.08, 9.59, 34.99], [1.08, 11.59, 34.11], [2.1, 8.6, 32.4], [2.1, 10.59, 31.53], [1.08, 9.59, 29.81], [1.08, 11.58, 28.95], [0.06, 10.57, 27.22], [2.1, 10.59, 26.47], [0.06, 14.58, 37.57], [0.06, 0.62, 36.68], [3.12, 15.57, 34.99], [3.12, 1.62, 34.11], [0.06, 14.58, 32.4], [0.06, 0.62, 31.53], [3.12, 15.58, 29.81], [3.11, 1.64, 28.94], [2.11, 0.61, 27.19], [0.08, 0.65, 26.59], [2.1, 12.59, 37.57], [2.1, 14.58, 36.68], [1.08, 13.58, 34.99], [1.08, 15.58, 34.11], [2.1, 12.58, 32.4], [2.1, 14.58, 31.53], [1.09, 13.58, 29.82], [1.09, 15.57, 28.95], [0.07, 14.57, 27.19], [2.11, 14.56, 26.49], [2.1, 0.62, 37.57], [2.1, 2.61, 36.68], [1.08, 1.62, 34.99], [1.08, 3.61, 34.11], [2.1, 0.62, 32.4], [2.1, 2.61, 31.53], [1.07, 1.63, 29.81], [1.03, 3.59, 28.98], [0.09, 2.63, 27.24], [2.11, 2.54, 26.41]], "relaxed_positions_A": [[4.07, 3.3, 7.23], [2.03, 2.24, 7.75], [2.03, 7.75, 7.71], [4.07, 5.4, 8.14], [2.04, 4.38, 8.91], [2.04, 1.72, 10.1], [4.07, 0.64, 10.85], [4.07, 6.25, 11.04], [2.04, 3.86, 11.21], [0.0, 2.79, 11.93], [4.07, 0.16, 13.26], [0.0, 7.05, 14.04], [2.04, 4.68, 14.18], [4.07, 2.31, 14.32], [2.04, 1.23, 15.1], [4.07, 6.58, 16.42], [2.04, 5.49, 17.2], [0.0, 3.12, 17.34], [2.04, 0.75, 17.49], [2.04, 7.64, 18.26], [2.04, 5.02, 19.59], [0.01, 3.93, 20.35], [2.04, 1.59, 20.53], [2.04, 7.2, 20.65], [0.01, 6.08, 21.44], [0.01, 3.47, 22.77], [2.05, 2.28, 23.46], [4.08, 0.07, 23.68], [0.02, 5.69, 23.73], [2.06, 4.54, 24.51], [2.03, 11.28, 7.23], [4.07, 10.21, 7.75], [4.07, 15.73, 7.71], [2.03, 13.38, 8.14], [4.07, 12.36, 8.91], [4.07, 9.69, 10.1], [2.03, 8.61, 10.85], [2.03, 14.23, 11.04], [4.07, 11.84, 11.21], [2.04, 10.76, 11.93], [2.04, 8.14, 13.26], [2.04, 15.03, 14.04], [0.0, 12.66, 14.18], [2.04, 10.29, 14.32], [0.0, 9.2, 15.1], [2.04, 14.55, 16.42], [0.0, 13.47, 17.2], [2.04, 11.1, 17.34], [4.07, 8.73, 17.49], [0.0, 15.62, 18.26], [4.07, 12.98, 19.58], [2.04, 11.9, 20.37], [4.08, 9.52, 20.51], [4.08, 15.11, 20.68], [2.04, 14.07, 21.42], [2.04, 11.31, 22.66], [4.07, 10.39, 23.49], [2.05, 7.94, 23.69], [2.04, 13.59, 23.82], [4.07, 12.58, 24.05], [0.04, 2.5, 37.95], [0.04, 4.49, 37.05], [3.09, 3.5, 35.37], [3.09, 5.49, 34.49], [0.04, 2.5, 32.78], [0.04, 4.49, 31.91], [3.08, 3.51, 30.18], [3.18, 5.53, 29.4], [2.06, 4.48, 26.43], [0.02, 4.51, 26.57], [0.04, 6.49, 37.95], [0.04, 8.48, 37.05], [3.09, 7.48, 35.37], [3.09, 9.48, 34.49], [0.04, 6.49, 32.78], [0.04, 8.48, 31.91], [3.11, 7.47, 30.21], [3.09, 9.46, 29.31], [2.05, 8.43, 27.56], [0.02, 8.39, 26.94], [2.08, 4.5, 37.95], [2.07, 6.49, 37.05], [1.05, 5.49, 35.37], [1.05, 7.48, 34.49], [2.07, 4.49, 32.78], [2.08, 6.49, 31.91], [1.08, 5.47, 30.2], [1.06, 7.45, 29.33], [0.01, 6.41, 27.65], [2.05, 6.42, 26.94], [0.04, 10.48, 37.95], [0.04, 12.47, 37.05], [3.09, 11.47, 35.37], [3.09, 13.47, 34.49], [0.04, 10.47, 32.78], [0.04, 12.47, 31.91], [3.09, 11.46, 30.19], [3.09, 13.47, 29.32], [2.07, 12.45, 27.6], [0.04, 12.45, 26.97], [2.08, 8.48, 37.95], [2.07, 10.47, 37.05], [1.05, 9.48, 35.37], [1.05, 11.47, 34.49], [2.07, 8.48, 32.78], [2.08, 10.47, 31.91], [1.06, 9.47, 30.19], [1.06, 11.46, 29.32], [0.02, 10.44, 27.59], [2.06, 10.44, 26.9], [0.04, 14.47, 37.95], [0.04, 0.5, 37.05], [3.09, 15.46, 35.37], [3.09, 1.5, 34.49], [0.04, 14.46, 32.78], [0.04, 0.5, 31.91], [3.09, 15.46, 30.18], [3.09, 1.54, 29.31], [2.08, 0.51, 27.56], [0.05, 0.57, 26.97], [2.08, 12.47, 37.95], [2.07, 14.46, 37.05], [1.05, 13.47, 35.37], [1.05, 15.46, 34.49], [2.07, 12.47, 32.78], [2.08, 14.46, 31.91], [1.05, 13.47, 30.18], [1.05, 15.46, 29.31], [0.04, 14.46, 27.57], [2.08, 14.46, 26.88], [2.08, 0.51, 37.95], [2.07, 2.5, 37.05], [1.05, 1.5, 35.37], [1.05, 3.5, 34.49], [2.07, 0.5, 32.78], [2.08, 2.5, 31.91], [1.04, 1.51, 30.19], [0.98, 3.46, 29.35], [0.05, 2.56, 27.6], [2.07, 2.48, 26.8]], "largest_force_eV_per_A": 0.053}, "notes_on_the_results": {"known_limit": "Against measurements of liquid metals on crystals with a gap, this method's works of separation did worse than predicting no change. They are those of ideal, clean faces, and can be many times the measured ones, above all on diamond, SiC and nitrides. "}, "run_times": ["structure search with the learned potential PET-MAD and D3 (140 atoms): 203 s on 16 vCPUs (Intel Xeon).", "r²SCAN+rVV10 potentials and edges of a bulk crystal in our DFT code (5 atoms): 5 s on 16 vCPUs (AMD EPYC).", "HSE06 band edges of a bulk crystal in our DFT code (5 atoms): 7 s on 16 vCPUs (AMD EPYC).", "r²SCAN+rVV10 relaxation of a slab in our DFT code, 3 runs (60 to 140 atoms): 49 to 1,322 s each on 16 vCPUs (Intel Xeon).", "r²SCAN+rVV10 single point of a slab in our DFT code, 3 runs (60 to 140 atoms): 76 to 221 s each on 16 vCPUs (AMD EPYC, Intel Xeon)."]}